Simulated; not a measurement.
{"formula": "BeAs2", "space_group": "P2_1/c", "property": "elastic stiffness", "method": {"name": "r²SCAN, from the stresses under strains of about 1% with the atoms relaxed, at 0 K", "program": "dft", "known_error": "In our tests of r²SCAN on semiconductors and insulators without moments, the bulk modulus was typically 6% from the measured one (167 crystals), and the shear modulus 4%, mostly too high (57)."}, "notes": ["The constants are the independent ones, in Voigt's notation, with x along a and y in the plane of a and b.", "The first three moduli are a polycrystal's, as Hill's means of Reuss's and Voigt's bounds, and they give the sound speeds and the Debye temperature. The hydrostatic bulk modulus is a single crystal's, in the limit of zero pressure. The minimum conductivity is Cahill's estimate of what vibrations alone would carry in the same solid fully disordered, at high temperature, and isn't the crystal's.", "An elastically stable crystal can still have unstable vibrations."], "values": {"bulk_modulus_GPa": 71.1, "shear_modulus_GPa": 52.6, "young_modulus_GPa": 127, "poisson_ratio": 0.2, "elastically_stable": true, "elastic_constants_GPa": {"C11": 130, "C12": 45.8, "C13": 36.5, "C22": 147, "C23": 21.2, "C33": 157, "C44": 42.2, "C55": 59.5, "C66": 56.7, "C15": -6.4, "C25": 5.7, "C35": 0.3, "C46": 3.3}, "density_g_per_cm3": 4.56, "hydrostatic_bulk_modulus_GPa": 71.1, "bulk_modulus_bounds_GPa": [71.1, 71.1], "shear_modulus_bounds_GPa": [51.6, 53.7], "universal_anisotropy_index": 0.2, "bulk_over_shear_modulus": 1.35, "young_moduli_along_x_y_z_GPa": [108, 129, 146], "linear_compressibilities_along_x_y_z_per_TPa": [4.77, 4.66, 4.63], "longitudinal_sound_speed_km_per_s": 5.57, "transverse_sound_speed_km_per_s": 3.4, "mean_sound_speed_km_per_s": 3.75, "debye_temperature_K": 417, "minimum_lattice_thermal_conductivity_W_per_m_K": 0.96}, "structure": {"cell": {"a": 8.656, "b": 7.284, "c": 7.528, "beta": 102.58}, "sites": [["Be", "4e", 0.0925, 0.2488, 0.3983], ["Be", "4e", 0.3852, 0.5955, 0.7214], ["As", "4e", 0.0465, 0.7472, 0.3865], ["As", "4e", 0.241, 0.5046, 0.4462], ["As", "4e", 0.2394, 0.5073, 0.9234], ["As", "4e", 0.3983, 0.5861, 0.224]], "relaxed_in": "r²SCAN", "starting_structure": "a guess, made by putting other elements into another crystal's structure, and relaxing or resizing it with learned potentials"}, "ground_state": {"method": "r²SCAN", "program": "dft", "energy_above_hull_meV_per_atom": 0, "magnetic_order": "none"}, "notes_on_the_results": {"notes": ["The remaining notes are on the crystal's structure and ground state.", "At its size, the gap in r²SCAN is typically 20 to 40% too narrow, by our tests, and can be under half the real one."]}, "run_times": {"this_property": ["r²SCAN relaxation in a fixed cell for the elastic constants, 9 runs (24 atoms, 40 k-points): from 15 s (3 steps) to 36 s (5 steps) on 16 vCPUs (AMD EPYC), summing to 4.0 min."]}}